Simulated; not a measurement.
{"series": "Diffusion of Sb in place of Si, with one Si vacancy, at charge 0, along grain boundaries of Si (diamond)", "what_changes": "the boundary", "about": "These values are gathered from the members' own records, and the series may have further members that aren't given here. A pair of members is compared in the methods that have both. The methods disagree on it if two put it in opposite orders, each by more than any stated margin, and it's otherwise too close to tell if one is within that margin. Signs are counted likewise. A percentage is null where the mean size is within the margin. Agreement between methods doesn't show that they're right.", "quantities": [{"quantity": "migration barrier in the easiest direction, in eV", "methods_and_checks": ["r²SCAN forms and saddles in the DFT code, from a learned potential's search, with the other methods as single points on those structures, scaled to their own lattices. They're at 0 K, with one defect in a small periodic cell. Each migration barrier counts from the lowest state in its own cell, so a boundary that binds the mover can have a higher one than the crystal and still carry more. A migration barrier leaves out the cost of forming the defect. A charged cell has no correction for its images. DD-PBE0 is a dielectric-dependent hybrid, whose share of exact exchange, 0.085, is one over r²SCAN's electronic permittivity of the host. Too few measurements could be compared to pass or fail our migration barriers in semiconductors. The mean error of r²SCAN was 1.39 eV for 5 activation energies of guests in polycrystalline Si, two of them of one guest (51% of their size, with 4 of ours too low). A dopant's measured one includes the cost of forming the defect that carries it, which a migration barrier doesn't. Counted instead from the dopant on its site, as we did only afterwards, As's two values are 30 and 33% too low."], "members": [{"member": "Σ3 (111)[1-10] symmetric tilt boundary", "r²SCAN": 1.24, "HSE06": 1.26, "DD-PBE0": 1.18, "PBEsol": 1.01}, {"member": "Σ9 (221)[1-10] symmetric tilt boundary", "r²SCAN": 1.47, "HSE06": 1.37, "DD-PBE0": 1.3, "PBEsol": 1.18}, {"member": "Σ5 (310)[001] symmetric tilt boundary", "r²SCAN": 1.84, "HSE06": 1.88, "DD-PBE0": 1.71, "PBEsol": 1.43}, {"member": "Σ5 (210)[001] symmetric tilt boundary", "r²SCAN": 2.0, "HSE06": 2.01, "DD-PBE0": 1.87, "PBEsol": 1.55}, {"member": "Σ3 (112)[1-10] symmetric tilt boundary", "r²SCAN": 1.85, "HSE06": 1.92, "DD-PBE0": 1.75, "PBEsol": 1.53}], "agreement": {"margin": 0.05, "all methods": {"on_each_member's_sign": {"agree": 5, "disagree": 0}, "on_each_pair's_order": {"agree": 8, "disagree": 0, "too_close_to_tell": 2}}, "HSE06 against r²SCAN": {"on_each_member's_sign": {"agree": 5, "disagree": 0}, "on_each_pair's_order": {"agree": 9, "disagree": 0, "too_close_to_tell": 1}, "mean_difference": 0.008, "mean_absolute_difference_as_percent_of_the_mean_size": 2.9, "mean_absolute_difference_in_changes_between_members_as_percent_of_their_mean_size": 19.5}, "DD-PBE0 against r²SCAN": {"on_each_member's_sign": {"agree": 5, "disagree": 0}, "on_each_pair's_order": {"agree": 9, "disagree": 0, "too_close_to_tell": 1}, "mean_difference": -0.118, "mean_absolute_difference_as_percent_of_the_mean_size": 7.0, "mean_absolute_difference_in_changes_between_members_as_percent_of_their_mean_size": 13.2}, "PBEsol against r²SCAN": {"on_each_member's_sign": {"agree": 5, "disagree": 0}, "on_each_pair's_order": {"agree": 8, "disagree": 0, "too_close_to_tell": 2}, "mean_difference": -0.34, "mean_absolute_difference_as_percent_of_the_mean_size": 20.2, "mean_absolute_difference_in_changes_between_members_as_percent_of_their_mean_size": 29.5}}}, {"quantity": "segregation energy of the lowest state, in eV (negative where it's bound)", "methods_and_checks": ["r²SCAN forms and saddles in the DFT code, from a learned potential's search, with the other methods as single points on those structures, scaled to their own lattices. They're at 0 K, with one defect in a small periodic cell. Each migration barrier counts from the lowest state in its own cell, so a boundary that binds the mover can have a higher one than the crystal and still carry more. A migration barrier leaves out the cost of forming the defect. A charged cell has no correction for its images. DD-PBE0 is a dielectric-dependent hybrid, whose share of exact exchange, 0.085, is one over r²SCAN's electronic permittivity of the host. Too few measurements could be compared to pass or fail our migration barriers in semiconductors. The mean error of r²SCAN was 1.39 eV for 5 activation energies of guests in polycrystalline Si, two of them of one guest (51% of their size, with 4 of ours too low). A dopant's measured one includes the cost of forming the defect that carries it, which a migration barrier doesn't. Counted instead from the dopant on its site, as we did only afterwards, As's two values are 30 and 33% too low."], "members": [{"member": "Σ3 (111)[1-10] symmetric tilt boundary", "r²SCAN": -0.15, "HSE06": -0.11, "DD-PBE0": -0.17, "PBEsol": -0.27}, {"member": "Σ9 (221)[1-10] symmetric tilt boundary", "r²SCAN": -0.55, "HSE06": -0.48, "DD-PBE0": -0.49, "PBEsol": -0.56}, {"member": "Σ5 (310)[001] symmetric tilt boundary", "r²SCAN": -1.23, "HSE06": -1.29, "DD-PBE0": -1.15, "PBEsol": -0.98}, {"member": "Σ5 (210)[001] symmetric tilt boundary", "r²SCAN": -1.39, "HSE06": -1.46, "DD-PBE0": -1.35, "PBEsol": -1.16}, {"member": "Σ3 (112)[1-10] symmetric tilt boundary", "r²SCAN": -0.72, "HSE06": -0.78, "DD-PBE0": -0.69, "PBEsol": -0.6}], "agreement": {"margin": 0.05, "all methods": {"on_each_member's_sign": {"agree": 5, "disagree": 0}, "on_each_pair's_order": {"agree": 9, "disagree": 0, "too_close_to_tell": 1}}, "HSE06 against r²SCAN": {"on_each_member's_sign": {"agree": 5, "disagree": 0}, "on_each_pair's_order": {"agree": 10, "disagree": 0}, "mean_difference": -0.016, "mean_absolute_difference_as_percent_of_the_mean_size": 7.4, "mean_absolute_difference_in_changes_between_members_as_percent_of_their_mean_size": 12.0}, "DD-PBE0 against r²SCAN": {"on_each_member's_sign": {"agree": 5, "disagree": 0}, "on_each_pair's_order": {"agree": 10, "disagree": 0}, "mean_difference": 0.038, "mean_absolute_difference_as_percent_of_the_mean_size": 5.7, "mean_absolute_difference_in_changes_between_members_as_percent_of_their_mean_size": 7.3}, "PBEsol against r²SCAN": {"on_each_member's_sign": {"agree": 5, "disagree": 0}, "on_each_pair's_order": {"agree": 9, "disagree": 0, "too_close_to_tell": 1}, "mean_difference": 0.094, "mean_absolute_difference_as_percent_of_the_mean_size": 18.1, "mean_absolute_difference_in_changes_between_members_as_percent_of_their_mean_size": 31.0}}}, {"quantity": "migration barrier in the easiest direction less the perfect crystal's, in eV", "methods_and_checks": ["r²SCAN forms and saddles in the DFT code, from a learned potential's search, with the other methods as single points on those structures, scaled to their own lattices. They're at 0 K, with one defect in a small periodic cell. Each migration barrier counts from the lowest state in its own cell, so a boundary that binds the mover can have a higher one than the crystal and still carry more. A migration barrier leaves out the cost of forming the defect. A charged cell has no correction for its images. DD-PBE0 is a dielectric-dependent hybrid, whose share of exact exchange, 0.085, is one over r²SCAN's electronic permittivity of the host. Too few measurements could be compared to pass or fail our migration barriers in semiconductors. The mean error of r²SCAN was 1.39 eV for 5 activation energies of guests in polycrystalline Si, two of them of one guest (51% of their size, with 4 of ours too low). A dopant's measured one includes the cost of forming the defect that carries it, which a migration barrier doesn't. Counted instead from the dopant on its site, as we did only afterwards, As's two values are 30 and 33% too low."], "members": [{"member": "Σ3 (111)[1-10] symmetric tilt boundary", "r²SCAN": 0.01, "HSE06": 0.01, "DD-PBE0": 0.03, "PBEsol": 0.12}, {"member": "Σ9 (221)[1-10] symmetric tilt boundary", "r²SCAN": 0.24, "HSE06": 0.13, "DD-PBE0": 0.15, "PBEsol": 0.29}, {"member": "Σ5 (310)[001] symmetric tilt boundary", "r²SCAN": 0.61, "HSE06": 0.64, "DD-PBE0": 0.56, "PBEsol": 0.55}, {"member": "Σ5 (210)[001] symmetric tilt boundary", "r²SCAN": 0.77, "HSE06": 0.77, "DD-PBE0": 0.72, "PBEsol": 0.66}, {"member": "Σ3 (112)[1-10] symmetric tilt boundary", "r²SCAN": 0.62, "HSE06": 0.67, "DD-PBE0": 0.6, "PBEsol": 0.64}], "agreement": {"margin": 0.05, "all methods": {"on_each_member's_sign": {"agree": 4, "disagree": 0, "too_close_to_tell": 1}, "on_each_pair's_order": {"agree": 8, "disagree": 0, "too_close_to_tell": 2}}, "HSE06 against r²SCAN": {"on_each_member's_sign": {"agree": 4, "disagree": 0, "too_close_to_tell": 1}, "on_each_pair's_order": {"agree": 9, "disagree": 0, "too_close_to_tell": 1}, "mean_difference": -0.006, "mean_absolute_difference_as_percent_of_the_mean_size": 8.4, "mean_absolute_difference_in_changes_between_members_as_percent_of_their_mean_size": 18.4}, "DD-PBE0 against r²SCAN": {"on_each_member's_sign": {"agree": 4, "disagree": 0, "too_close_to_tell": 1}, "on_each_pair's_order": {"agree": 9, "disagree": 0, "too_close_to_tell": 1}, "mean_difference": -0.038, "mean_absolute_difference_as_percent_of_the_mean_size": 10.2, "mean_absolute_difference_in_changes_between_members_as_percent_of_their_mean_size": 13.2}, "PBEsol against r²SCAN": {"on_each_member's_sign": {"agree": 4, "disagree": 0, "too_close_to_tell": 1}, "on_each_pair's_order": {"agree": 8, "disagree": 0, "too_close_to_tell": 2}, "mean_difference": 0.002, "mean_absolute_difference_as_percent_of_the_mean_size": 15.6, "mean_absolute_difference_in_changes_between_members_as_percent_of_their_mean_size": 28.9}}}, {"quantity": "activation energy of that mover's dilute flux in the easiest direction less the perfect crystal's, in eV (with the segregation energy counted)", "methods_and_checks": ["r²SCAN forms and saddles in the DFT code, from a learned potential's search, with the other methods as single points on those structures, scaled to their own lattices. They're at 0 K, with one defect in a small periodic cell. Each migration barrier counts from the lowest state in its own cell, so a boundary that binds the mover can have a higher one than the crystal and still carry more. A migration barrier leaves out the cost of forming the defect. A charged cell has no correction for its images. DD-PBE0 is a dielectric-dependent hybrid, whose share of exact exchange, 0.085, is one over r²SCAN's electronic permittivity of the host. Too few measurements could be compared to pass or fail our migration barriers in semiconductors. The mean error of r²SCAN was 1.39 eV for 5 activation energies of guests in polycrystalline Si, two of them of one guest (51% of their size, with 4 of ours too low). A dopant's measured one includes the cost of forming the defect that carries it, which a migration barrier doesn't. Counted instead from the dopant on its site, as we did only afterwards, As's two values are 30 and 33% too low."], "members": [{"member": "Σ3 (111)[1-10] symmetric tilt boundary", "r²SCAN": -0.14, "HSE06": -0.1, "DD-PBE0": -0.14, "PBEsol": -0.15}, {"member": "Σ9 (221)[1-10] symmetric tilt boundary", "r²SCAN": -0.31, "HSE06": -0.35, "DD-PBE0": -0.34, "PBEsol": -0.27}, {"member": "Σ5 (310)[001] symmetric tilt boundary", "r²SCAN": -0.61, "HSE06": -0.65, "DD-PBE0": -0.59, "PBEsol": -0.43}, {"member": "Σ5 (210)[001] symmetric tilt boundary", "r²SCAN": -0.63, "HSE06": -0.69, "DD-PBE0": -0.63, "PBEsol": -0.5}, {"member": "Σ3 (112)[1-10] symmetric tilt boundary", "r²SCAN": -0.1, "HSE06": -0.11, "DD-PBE0": -0.09, "PBEsol": 0.04}], "agreement": {"margin": 0.05, "all methods": {"on_each_member's_sign": {"agree": 4, "disagree": 0, "too_close_to_tell": 1}, "on_each_pair's_order": {"agree": 8, "disagree": 0, "too_close_to_tell": 2}}, "HSE06 against r²SCAN": {"on_each_member's_sign": {"agree": 5, "disagree": 0}, "on_each_pair's_order": {"agree": 8, "disagree": 0, "too_close_to_tell": 2}, "mean_difference": -0.022, "mean_absolute_difference_as_percent_of_the_mean_size": 10.6, "mean_absolute_difference_in_changes_between_members_as_percent_of_their_mean_size": 15.0}, "DD-PBE0 against r²SCAN": {"on_each_member's_sign": {"agree": 5, "disagree": 0}, "on_each_pair's_order": {"agree": 8, "disagree": 0, "too_close_to_tell": 2}, "mean_difference": 0.0, "mean_absolute_difference_as_percent_of_the_mean_size": 3.4, "mean_absolute_difference_in_changes_between_members_as_percent_of_their_mean_size": 7.2}, "PBEsol against r²SCAN": {"on_each_member's_sign": {"agree": 4, "disagree": 0, "too_close_to_tell": 1}, "on_each_pair's_order": {"agree": 8, "disagree": 0, "too_close_to_tell": 2}, "mean_difference": 0.096, "mean_absolute_difference_as_percent_of_the_mean_size": 27.9, "mean_absolute_difference_in_changes_between_members_as_percent_of_their_mean_size": 31.4}}}]}